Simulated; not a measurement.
{"material": "R-3m Bi₂Te₃(0001) on P2₁/m Bi₂In₄S₉(001)", "family": "junctions of semiconductors and insulators", "design": {"substrate": "Bi2In4S9", "film": "Bi2Te3", "fit": 1}, "method": "One abrupt interface between two stoichiometric slabs in vacuum, at 0 K, with the film strained to the substrate. Indices are on the axes of each space group's standard setting. Each crystal was relaxed beforehand in r²SCAN+rVV10 in VASP. The learned potential PET-MAD ranked its faces and endings, and with D3 chose the arrangement, and but for magnetic metals and some other magnets set the film's thinning and inner displacements and each slab's far face, which DFT holds as they are. r²SCAN+rVV10 in our DFT code (PAW, 480 eV, dipole correction) relaxed up to 6 Å on each side of the interface, and the same atoms of each slab alone, for up to three pairs of endings. The values are those of the pair with the highest work of separation less the cost of its two cuts, which is the potential's less what the bare slabs gain in DFT. Band edges are those of the unstrained bulk crystals in HSE06, plus any spin–orbit shift, lined up by the atoms' potentials in each slab's middle, and followed to the interface along any field there. The spin–orbit shifts of Bi₂In₄S₉ and Bi₂Te₃ are HSE06's own, on that build. They're how far the whole zone's edges move, against the mean potential, when the coupling is turned on.", "check_against_measurements": {"summary": "The valence offsets were compared with published measurements on 103 pairs, whatever face was measured, and the conduction offsets on 40, many of them derived from measured gaps. They were 0.91 and 0.93 eV off (root mean square). Half of the valence offsets were within 0.38 eV, but 19 missed by over 1 eV, and the worst by 3.9 eV. Sorted afterwards, those with a face that is said to be made neutral by a partly filled plane, or with a warning of a field, did no better than predicting no change, and those with a gap of over 6 eV were about 1.2 eV off. The work and the dipole are unchecked. About a fifth of the library was added after this comparison: most of its magnets, ordered alloys and semimetals, every crystal of over 24 atoms, and those with Pr, Nd or a noble gas.", "properties": {"valence offset": {"bar": "missed, with a mean error in a change of 0.92 eV, against a bar of 0.35 and 1.76 for predicting no change", "least_change_taken_as_resolved": "0.95 eV"}, "conduction offset": {"bar": "missed, with a mean error in a change of 0.70 eV, against a bar of 0.35 and 1.42 for predicting no change", "least_change_taken_as_resolved": "0.95 eV"}}}, "known_limit": "Our DFT code often warns that a k-mesh, which is shifted off Γ, lacks the crystal's symmetry. For 107 bulk crystals with that warning, the HSE06 gaps were within 0.1 eV of VASP's. Its effect on the slabs is untested.", "warnings": ["Only those faces of Bi₂In₄S₉ that have small cells were tried, so it may have one of lower energy.", "Nothing tests how far the two crystals would react in time, or whether this interface could be grown. Other faces, endings or oxygen contents can give very different values."], "caution": "Some of these results are doubtful; see the notes after them.", "substrate": {"formula": "Bi2In4S9", "space_group": "P2_1/m", "lattice_lengths_A": [11.127, 3.925, 16.244], "face": "(001)", "cells_in_the_ending": 1, "outer_planes_before_relaxing": "Bi, InS₂ at 0.3 Å, S at 0.7 Å, S at 2.6 Å", "on_the_relaxed_bare_face": "each element's outermost atom lies at a depth of 0.0 Å for S, 0.4 Å for Bi and 0.9 Å for In", "hse06_gap_eV": 2.17, "r2scan_rvv10_gap_without_spin_orbit_coupling_eV": 2.06, "spin_orbit_coupling_included": true, "bare_ionisation_energy_eV": 6.29, "bare_electron_affinity_eV": 4.11}, "film": {"formula": "Bi2Te3", "space_group": "R-3m", "lattice_lengths_A": [4.393, 4.393, 31.582], "face": "(0001)", "cells_in_the_ending": 1, "outer_planes_before_relaxing": "Te, Bi at 1.7 Å", "on_the_relaxed_bare_face": "each element's outermost atom lies at a depth of 0.0 Å for Te and 1.7 Å for Bi", "note": "The lattice lengths are the unstrained crystal's, and the bare levels the strained film's.", "hse06_gap_eV": 0.08, "r2scan_rvv10_gap_without_spin_orbit_coupling_eV": 0.72, "spin_orbit_coupling_included": true, "bare_ionisation_energy_eV": 5.4, "bare_electron_affinity_eV": 5.31}, "fit": "5 cells of Bi₂Te₃(0001) on 2 of Bi₂In₄S₉(001), with [10-10] along [010], in 87.3 Å² and 195 atoms; the film is strained by +3.2% and +1.3% in the plane and −2.8% along its normal", "values": {"valence_offset_eV": 0.67, "conduction_offset_eV": -1.42, "work_of_separation_J_per_m2": 0.32, "shortest_distance_across_A": 3.43, "interface_dipole_eV": -0.22, "alignment": "straddling (type I), with the lower conduction edge in Bi₂Te₃ and the higher valence edge in Bi₂Te₃"}, "standard_errors": {}, "definitions": {"valence_offset_eV": "The film's valence edge less the substrate's.", "conduction_offset_eV": "The film's conduction edge less the substrate's.", "work_of_separation_J_per_m2": "The energy to part the interface into two relaxed slabs, with the film still strained.", "shortest_distance_across_A": "The shortest distance between an atom of the substrate and one of the film.", "interface_dipole_eV": "How far joining raises the film's levels against the substrate's, from where a common vacuum level puts them."}, "search": ["the learned potential PET-MAD, with D3's dispersion, relaxed 30 placings of 3 pairs of endings, and has a work of separation of 0.34 J/m² for this one", "Bi₂In₄S₉ ends, before relaxing and in one cell of its face, in Bi, InS₂ at 0.3 Å, S at 0.7 Å, S at 2.6 Å", "Bi₂Te₃ ends, before relaxing and in one cell of its face, in Te, Bi at 1.7 Å"], "other_endings": null, "bonding": "shortest distance across 3.43 Å (Te–Bi, the film's atom first); contacts within 1.17 times their covalent radii and 0.7 Å of both atoms' shortest: none", "structure": {"cell_A": [[-7.85, 0.0, 0.0], [-3.925, -11.127, 0.0], [0.0, 0.0, 76.8]], "symbols": "In S S S In S In Bi S S S S Bi In S In S S S In Bi S S In S S In S S Bi In S S S In S In Bi S S S S Bi In S In S S S In Bi S S In S S In S S Bi In S S S In S In Bi S S S S Bi In S In S S S In Bi S S In S S In S S Bi In S S S In S In Bi S S S S Bi In S In S S S In Bi S S In S S In S S Bi Te Bi Te Bi Te Te Bi Te Bi Te Te Bi Te Bi Te Te Bi Te Bi Te Te Bi Te Bi Te Te Bi Te Bi Te Te Bi Te Bi Te Te Bi Te Bi Te Te Bi Te Bi Te Te Bi Te Bi Te Te Bi Te Bi Te Te Bi Te Bi Te Te Bi Te Bi Te Te Bi Te Bi Te Te Bi Te Bi Te", "substrate_atoms": 120, "positions_from_the_learned_potential_A": [[-6.32, -8.71, 8.01], [-9.52, -11.09, 7.57], [-4.41, -7.19, 7.99], [-7.02, -3.04, 9.33], [-7.52, -0.53, 9.22], [-6.87, -9.39, 10.36], [-4.76, -7.65, 10.83], [-5.05, -3.37, 11.17], [-4.95, -0.83, 11.4], [-6.75, -6.09, 11.53], [-4.91, -8.76, 13.14], [-6.87, -2.86, 13.48], [-6.87, -0.22, 13.66], [-6.87, -7.19, 13.96], [-4.91, -5.72, 14.99], [-4.91, -3.16, 15.38], [-4.91, -0.53, 15.46], [-6.87, -8.49, 16.31], [-6.87, -3.15, 16.98], [-4.91, -7.2, 17.1], [-6.87, -0.17, 18.86], [-4.91, -5.92, 19.19], [-4.91, -9.45, 19.2], [-6.87, -4.27, 19.23], [-4.91, -2.27, 19.58], [-6.87, -0.16, 21.44], [-4.91, -9.29, 21.79], [-6.87, -4.11, 21.82], [-6.87, -7.64, 21.84], [-4.91, -2.26, 22.17], [-6.87, -6.36, 23.92], [-4.91, -10.41, 24.04], [-4.91, -5.07, 24.71], [-6.87, -1.9, 25.56], [-6.87, -10.39, 25.65], [-6.87, -7.84, 26.03], [-4.91, -6.37, 27.06], [-4.91, -2.21, 27.36], [-4.91, -10.69, 27.54], [-6.87, -4.8, 27.88], [-4.91, -7.54, 29.34], [-6.87, -1.65, 29.68], [-6.87, -10.13, 29.86], [-6.87, -5.97, 30.16], [-4.91, -4.5, 31.19], [-4.91, -1.95, 31.58], [-4.91, -10.44, 31.66], [-6.87, -7.27, 32.51], [-6.87, -1.94, 33.18], [-4.91, -5.98, 33.3], [-6.83, -10.05, 35.12], [-4.93, -4.69, 35.38], [-4.92, -8.16, 35.33], [-6.89, -3.04, 35.44], [-4.87, -0.97, 35.65], [-6.73, -9.98, 37.73], [-5.51, -7.62, 37.73], [-6.8, -2.84, 38.02], [-7.47, -6.5, 38.63], [-4.91, -0.98, 38.22], [-10.25, -8.71, 8.01], [-5.6, -11.09, 7.57], [-8.33, -7.19, 7.99], [-3.1, -3.04, 9.33], [-3.59, -0.53, 9.22], [-10.8, -9.39, 10.36], [-8.69, -7.65, 10.83], [-8.98, -3.37, 11.17], [-1.03, -0.83, 11.4], [-2.82, -6.09, 11.53], [-8.83, -8.76, 13.14], [-2.94, -2.86, 13.48], [-2.94, -0.22, 13.66], [-2.94, -7.19, 13.96], [-8.83, -5.72, 14.99], [-8.83, -3.16, 15.38], [-0.98, -0.53, 15.46], [-10.79, -8.49, 16.31], [-2.94, -3.15, 16.98], [-8.83, -7.2, 17.1], [-2.94, -0.17, 18.86], [-8.83, -5.92, 19.19], [-8.83, -9.45, 19.2], [-2.94, -4.27, 19.23], [-0.98, -2.27, 19.58], [-2.94, -0.16, 21.44], [-8.83, -9.29, 21.79], [-2.94, -4.11, 21.82], [-2.94, -7.64, 21.84], [-0.98, -2.26, 22.17], [-2.94, -6.36, 23.92], [-8.83, -10.41, 24.04], [-8.83, -5.07, 24.71], [-2.94, -1.9, 25.56], [-10.79, -10.39, 25.65], [-2.94, -7.84, 26.03], [-8.83, -6.37, 27.06], [-0.98, -2.21, 27.36], [-8.83, -10.69, 27.54], [-2.94, -4.8, 27.88], [-8.83, -7.54, 29.34], [-2.94, -1.65, 29.68], [-10.79, -10.13, 29.86], [-2.94, -5.97, 30.16], [-8.83, -4.5, 31.19], [-0.98, -1.95, 31.58], [-8.83, -10.44, 31.66], [-2.94, -7.27, 32.51], [-2.94, -1.94, 33.18], [-8.83, -5.98, 33.3], [-10.76, -10.05, 35.15], [-8.84, -4.71, 35.39], [-8.82, -8.16, 35.32], [-2.96, -3.08, 35.41], [-0.9, -0.97, 35.72], [-10.65, -9.96, 37.77], [-9.43, -7.6, 37.72], [-2.87, -2.85, 37.95], [-3.56, -6.43, 38.54], [-1.0, -1.01, 38.28], [-2.92, -4.9, 69.23], [-4.24, -7.13, 67.57], [-5.57, -4.9, 65.55], [-2.98, -4.9, 63.56], [-4.3, -7.13, 61.89], [-5.57, -4.91, 58.97], [-6.89, -7.13, 57.31], [-4.28, -7.13, 55.32], [-5.6, -4.9, 53.33], [-6.91, -7.13, 51.66], [-4.26, -7.13, 48.74], [-5.58, -4.9, 47.07], [-2.99, -4.91, 45.07], [-4.29, -7.11, 43.03], [-5.61, -4.89, 41.35], [-6.84, -7.13, 69.23], [-8.17, -9.35, 67.57], [-9.49, -7.13, 65.55], [-6.9, -7.13, 63.56], [-8.22, -9.36, 61.89], [-9.5, -7.13, 58.97], [-10.82, -9.35, 57.31], [-8.2, -9.36, 55.32], [-9.52, -7.13, 53.33], [-10.84, -9.36, 51.66], [-8.19, -9.36, 48.74], [-9.51, -7.13, 47.07], [-6.93, -7.12, 45.09], [-8.22, -9.3, 43.08], [-9.56, -7.14, 41.44], [-2.92, -0.45, 69.23], [-4.24, -2.68, 67.57], [-5.57, -0.45, 65.55], [-2.98, -0.45, 63.56], [-4.3, -2.68, 61.89], [-5.57, -0.46, 58.97], [-6.89, -2.68, 57.31], [-4.28, -2.68, 55.32], [-5.6, -0.45, 53.33], [-6.91, -2.68, 51.66], [-4.26, -2.68, 48.74], [-5.58, -0.45, 47.07], [-3.0, -0.46, 45.11], [-4.34, -2.74, 43.07], [-5.7, -0.43, 41.52], [-10.77, -9.35, 69.23], [-0.32, -0.45, 67.57], [-5.57, -9.35, 65.55], [-10.83, -9.35, 63.56], [-0.37, -0.45, 61.89], [-5.57, -9.36, 58.97], [-2.97, -0.45, 57.31], [-0.35, -0.45, 55.32], [-5.6, -9.35, 53.33], [-2.99, -0.45, 51.66], [-0.34, -0.46, 48.74], [-5.58, -9.35, 47.07], [-10.84, -9.34, 45.09], [-0.48, -0.43, 43.11], [-5.64, -9.36, 41.38], [-6.84, -2.68, 69.23], [-8.17, -4.9, 67.57], [-1.64, -2.68, 65.55], [-6.9, -2.68, 63.56], [-8.22, -4.9, 61.89], [-1.65, -2.68, 58.97], [-2.97, -4.9, 57.31], [-8.2, -4.91, 55.32], [-1.67, -2.68, 53.33], [-2.99, -4.9, 51.66], [-8.19, -4.91, 48.74], [-1.66, -2.68, 47.07], [-6.91, -2.68, 45.08], [-8.15, -4.92, 43.05], [-1.7, -2.68, 41.44]], "relaxed_positions_A": [[-6.32, -8.71, 8.01], [-9.52, -11.09, 7.57], [-4.41, -7.19, 7.99], [-7.02, -3.04, 9.33], [-7.52, -0.53, 9.22], [-6.87, -9.39, 10.36], [-4.76, -7.65, 10.83], [-5.05, -3.37, 11.17], [-4.95, -0.83, 11.4], [-6.75, -6.09, 11.53], [-4.91, -8.76, 13.14], [-6.87, -2.86, 13.48], [-6.87, -0.22, 13.66], [-6.87, -7.19, 13.96], [-4.91, -5.72, 14.99], [-4.91, -3.16, 15.38], [-4.91, -0.53, 15.46], [-6.87, -8.49, 16.31], [-6.87, -3.15, 16.98], [-4.91, -7.2, 17.1], [-6.87, -0.17, 18.86], [-4.91, -5.92, 19.19], [-4.91, -9.45, 19.2], [-6.87, -4.27, 19.23], [-4.91, -2.27, 19.58], [-6.87, -0.16, 21.44], [-4.91, -9.29, 21.79], [-6.87, -4.11, 21.82], [-6.87, -7.64, 21.84], [-4.91, -2.26, 22.17], [-6.87, -6.36, 23.92], [-4.91, -10.41, 24.04], [-4.91, -5.07, 24.71], [-6.87, -1.9, 25.56], [-6.87, -10.39, 25.65], [-6.87, -7.84, 26.03], [-4.91, -6.37, 27.06], [-4.91, -2.21, 27.36], [-4.91, -10.69, 27.54], [-6.87, -4.8, 27.88], [-4.91, -7.54, 29.34], [-6.87, -1.65, 29.68], [-6.87, -10.13, 29.86], [-6.87, -5.97, 30.16], [-4.91, -4.5, 31.19], [-4.91, -1.95, 31.58], [-4.91, -10.44, 31.66], [-6.87, -7.27, 32.51], [-6.87, -1.94, 33.18], [-4.91, -5.98, 33.3], [-6.83, -10.04, 35.12], [-4.94, -4.7, 35.39], [-4.91, -8.16, 35.32], [-6.89, -3.04, 35.44], [-4.87, -0.97, 35.66], [-6.73, -9.96, 37.73], [-5.49, -7.62, 37.73], [-6.81, -2.85, 38.02], [-7.46, -6.5, 38.63], [-4.93, -0.99, 38.22], [-10.25, -8.71, 8.01], [-5.6, -11.09, 7.57], [-8.33, -7.19, 7.99], [-3.1, -3.04, 9.33], [-3.59, -0.53, 9.22], [-10.8, -9.39, 10.36], [-8.69, -7.65, 10.83], [-8.98, -3.37, 11.17], [-1.03, -0.83, 11.4], [-2.82, -6.09, 11.53], [-8.83, -8.76, 13.14], [-2.94, -2.86, 13.48], [-2.94, -0.22, 13.66], [-2.94, -7.19, 13.96], [-8.83, -5.72, 14.99], [-8.83, -3.16, 15.38], [-0.98, -0.53, 15.46], [-10.79, -8.49, 16.31], [-2.94, -3.15, 16.98], [-8.83, -7.2, 17.1], [-2.94, -0.17, 18.86], [-8.83, -5.92, 19.19], [-8.83, -9.45, 19.2], [-2.94, -4.27, 19.23], [-0.98, -2.27, 19.58], [-2.94, -0.16, 21.44], [-8.83, -9.29, 21.79], [-2.94, -4.11, 21.82], [-2.94, -7.64, 21.84], [-0.98, -2.26, 22.17], [-2.94, -6.36, 23.92], [-8.83, -10.41, 24.04], [-8.83, -5.07, 24.71], [-2.94, -1.9, 25.56], [-10.79, -10.39, 25.65], [-2.94, -7.84, 26.03], [-8.83, -6.37, 27.06], [-0.98, -2.21, 27.36], [-8.83, -10.69, 27.54], [-2.94, -4.8, 27.88], [-8.83, -7.54, 29.34], [-2.94, -1.65, 29.68], [-10.79, -10.13, 29.86], [-2.94, -5.97, 30.16], [-8.83, -4.5, 31.19], [-0.98, -1.95, 31.58], [-8.83, -10.44, 31.66], [-2.94, -7.27, 32.51], [-2.94, -1.94, 33.18], [-8.83, -5.98, 33.3], [-10.76, -10.05, 35.15], [-8.85, -4.7, 35.39], [-8.82, -8.16, 35.31], [-2.96, -3.07, 35.42], [-0.91, -0.98, 35.73], [-10.66, -9.95, 37.78], [-9.42, -7.59, 37.71], [-2.88, -2.87, 37.96], [-3.55, -6.43, 38.54], [-1.01, -1.03, 38.29], [-2.93, -4.9, 69.26], [-4.25, -7.12, 67.6], [-5.58, -4.9, 65.57], [-2.99, -4.9, 63.58], [-4.31, -7.12, 61.92], [-5.58, -4.9, 59.0], [-6.9, -7.12, 57.33], [-4.29, -7.12, 55.34], [-5.61, -4.9, 53.35], [-6.93, -7.12, 51.68], [-4.28, -7.13, 48.76], [-5.59, -4.9, 47.1], [-3.0, -4.91, 45.08], [-4.28, -7.11, 43.05], [-5.61, -4.9, 41.36], [-6.85, -7.12, 69.26], [-8.18, -9.35, 67.6], [-9.5, -7.12, 65.57], [-6.92, -7.12, 63.58], [-8.23, -9.35, 61.92], [-9.51, -7.13, 59.0], [-10.83, -9.35, 57.33], [-8.22, -9.35, 55.34], [-9.53, -7.12, 53.35], [-10.85, -9.35, 51.68], [-8.2, -9.35, 48.76], [-9.52, -7.12, 47.1], [-6.93, -7.12, 45.09], [-8.23, -9.3, 43.12], [-9.54, -7.14, 41.44], [-2.93, -0.45, 69.26], [-4.25, -2.67, 67.6], [-5.58, -0.45, 65.57], [-2.99, -0.44, 63.58], [-4.31, -2.67, 61.92], [-5.58, -0.45, 59.0], [-6.9, -2.67, 57.33], [-4.29, -2.67, 55.34], [-5.61, -0.44, 53.35], [-6.93, -2.67, 51.68], [-4.28, -2.68, 48.76], [-5.59, -0.45, 47.1], [-3.0, -0.46, 45.12], [-4.34, -2.73, 43.1], [-5.7, -0.43, 41.52], [-10.78, -9.35, 69.26], [-0.33, -0.44, 67.6], [-5.58, -9.35, 65.57], [-10.84, -9.35, 63.58], [-0.39, -0.45, 61.92], [-5.58, -9.35, 59.0], [-2.98, -0.45, 57.33], [-0.37, -0.45, 55.34], [-5.61, -9.35, 53.35], [-3.0, -0.45, 51.68], [-0.35, -0.45, 48.76], [-5.59, -9.35, 47.1], [-10.84, -9.34, 45.1], [-0.48, -0.44, 43.14], [-5.64, -9.35, 41.4], [-6.85, -2.67, 69.26], [-8.18, -4.89, 67.6], [-1.65, -2.67, 65.57], [-6.92, -2.67, 63.58], [-8.23, -4.9, 61.92], [-1.66, -2.68, 59.0], [-2.98, -4.9, 57.33], [-8.22, -4.9, 55.34], [-1.68, -2.67, 53.35], [-3.0, -4.9, 51.68], [-8.2, -4.9, 48.76], [-1.67, -2.67, 47.1], [-6.91, -2.68, 45.09], [-8.16, -4.93, 43.07], [-1.7, -2.68, 41.46]], "largest_force_eV_per_A": 0.018}, "notes_on_the_results": {"warnings": ["Spin–orbit coupling may close or invert Bi₂Te₃'s gap, so its edges may be out by a few tenths of an eV.", "The comparison with measurements had no search of the whole zone, and took every spin–orbit shift from r²SCAN, so it doesn't test how the edges of Bi₂In₄S₉ and Bi₂Te₃ are found here."], "why_null": "Values of other_endings that aren't known to be sound are left out."}, "run_times": ["structure search with the learned potential PET-MAD and D3 (195 atoms): 532 s on 16 vCPUs (AMD EPYC).", "r²SCAN+rVV10 potentials and edges of a bulk crystal in our DFT code, 2 runs (5 to 30 atoms): 7 to 28 s each on 16 vCPUs (AMD EPYC).", "HSE06 band edges of a bulk crystal in our DFT code (30 atoms): 12 s on 60 vCPUs (AMD EPYC).", "HSE06 band edges of a bulk crystal in our DFT code (5 atoms): 10 s on 16 vCPUs (AMD EPYC).", "r²SCAN+rVV10 relaxation of a slab in our DFT code, 7 runs (75 to 195 atoms): 104 to 1,091 s each on 16 vCPUs (AMD EPYC, Intel Xeon).", "r²SCAN+rVV10 single point of a slab in our DFT code, 3 runs (195 atoms): 244 to 435 s each on 60 vCPUs (AMD EPYC, Intel Xeon).", "r²SCAN+rVV10 single point of a slab in our DFT code, 4 runs (75 to 120 atoms): 86 to 218 s each on 16 vCPUs (AMD EPYC, Intel Xeon).", "HSE06 band edges of Bi₂In₄S₉, at listed points and over the zone, in our DFT code (30 atoms): 33 s on 16 vCPUs (AMD EPYC).", "HSE06 band edges of Bi₂In₄S₉ over the zone, without and with spin–orbit coupling, each started from r²SCAN, in our DFT code (30 atoms): 1,197 s on 16 vCPUs (Intel Xeon).", "HSE06 band edges of Bi₂Te₃, at listed points and over the zone, in our DFT code (5 atoms): 14 s on 16 vCPUs (AMD EPYC).", "HSE06 band edges of Bi₂Te₃ over the zone, without and with spin–orbit coupling, each started from r²SCAN, in our DFT code (5 atoms): 174 s on 16 vCPUs (Intel Xeon)."]}